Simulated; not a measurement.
{"subject": "Diffusion of O along the coherent interface of Cu(111) with two sheets of h-BN", "series": ["Solutes and the host's own atoms diffusing along the coherent interface of Cu(111) with two sheets of h-BN, in which the moving element changes", "Diffusion of O along interfaces of Cu (fcc), in which the liner or cap changes"], "method": "Plane-wave PAW r²SCAN+rVV10, at a cutoff of 540 eV, with no spin–orbit coupling, zero-point energy, tunnelling or entropy. The periodic cell has 132 sites and one defect, 8.7 Å from its images. Its size is fixed, as are the atoms at its second interface, 15.4 Å away through the Cu and 6.4 Å on the other side. The sheets were kept from sliding as a whole. The perfect crystal's cell has 108 sites, and meshes that are about as dense. A learned potential proposed the defect's forms and the hops between them, some of several atoms at once, from 4.5 Å into the Cu, where heights are negative, to 1.0 Å beyond the interface. The guest wasn't tried on the sites of the BN or inside that, where it may lie lower. An optimiser of ours then relaxed on r²SCAN+rVV10's forces the forms that might be lowest, and the forms and saddles of the lowest routes, aiming at 0.03 eV/Å, on 6 k-points and with a Gaussian smearing of 0.25 eV. Those runs had no spin. Hops in which atoms pass from site to site in a ring round the cell were left out. Each relaxed hop was traced from end to end, in steps that move no atom by more than about 1 Å, so a short one may have no points but its ends and its top. No frequencies were calculated. Each energy is a single point on 37 k-points, with a search for lower electronic states, extrapolated from a smearing of 0.15 eV. There the program solves a few k-points and interpolates to the rest, and the search's trials take a coarser mesh. The other methods are such single points on r²SCAN+rVV10's deciding structures, on 37 k-points, scaled to their own volume of Cu: rev-vdW-DF2 (510 eV, lengths × 1.0138) and RPBE+D4 (510 eV, lengths × 0.998). Lengths, charges and moments are r²SCAN+rVV10's. A route is a chain of hops that carries O on without end, at least partly along the named direction, and its migration barrier is its highest point over that defect's lowest form. Each activation energy counts from the lowest state in its own cell, so where the interface binds the mover it can have a higher one than the crystal and still carry more. An activation energy adds the cost of forming that defect from the lowest state of O in the same cell, with the host's atoms taken from or given to the perfect crystal. O was made to travel only as an interstitial.", "known_errors": "In random cases without a gap, a second search, twice as hard and on another potential, changed the easiest direction's value by 0.03 eV on average (2% of the mean value), and by over 0.1 eV in 4 of 32, and the other direction's by 0.02 eV on average (1% of the mean value), and by over 0.1 eV in 3 of 32. In tests, mostly of metals' grain boundaries, a new search in a cell of about twice the area changed the easiest direction's value by 0.15 eV on average (8% of the mean value), and by over 0.1 eV in 7 of 12, and the other direction's by 0.13 eV on average (6% of the mean value), and by over 0.1 eV in 3 of 11. One ordered boundary or interface at 0 K isn't a real one, which is more disordered and has many routes.", "lab_check": "This sort missed its lab check, of activation energies along wires' interfaces. Differences between liners or caps were off by 0.39 eV, or 128% of their measured size. Real liners and caps are often amorphous, and ours are crystals.", "clean_interface": {"method": "r²SCAN+rVV10", "surface_cells_of_wire_and_partner": [1, 1], "angle_between_their_shortest_lattice_vectors_deg": 0.0, "wire_strain_percent": 0, "partner_principal_strains_percent": [0.7, 0.7], "wire_thickness_A": 15.4, "partner_thickness_A": 6.4, "wire_atoms_in_a_full_layer": 12, "wire_atoms_added_at_the_interface": 0, "wires_outer_layers": [{"atoms": 12, "spacing_from_the_partners_first_layer_A": 3.12}], "pairs_across_the_interface": {"Cu-B": {"shortest_A": 3.44}, "Cu-N": {"shortest_A": 3.13}}, "work_of_separation_J_m2": 0.53, "work_of_parting_one_layer_within_the_wire_J_m2": 3.28, "found_by": "learned potentials' searches over translations and the number of the wire's atoms, with the lowest forms relaxed in r²SCAN+rVV10. The orientation and termination were chosen, and the interface was kept sharp."}, "in_the_perfect_crystal": [{"defect": "O on a site", "searched": {"PET-MAD": {"starts": 5, "forms": 1}, "r²SCAN+rVV10": {"forms": 1}}, "forms": [{"form": "A", "O": {"neighbours_A": {"Cu": [2.01, 2.01, 2.01, 2.01]}, "next_atom_beyond_those_A": 2.69, "Voronoi_volume_A3": 10.7, "from_the_nearest_Cu_site_A": 0.92, "Bader_charge_e": -1.05}, "over_the_lowest_form_eV": {"r²SCAN+rVV10": 0.0}}], "lowest_form_over_the_lowest_state_of_O_here_eV": {"r²SCAN+rVV10": 0.29, "rev-vdW-DF2": 0.25, "RPBE+D4": 0.24}}, {"defect": "O as an interstitial", "searched": {"PET-MAD": {"starts": 23, "forms": 2, "paths": 8}, "r²SCAN+rVV10": {"forms": 2, "paths": 1}}, "forms": [{"form": "A", "O": {"neighbours_A": {"Cu": [1.96, 1.96, 1.96, 1.96, 1.96, 1.96]}, "next_atom_beyond_those_A": 3.12, "Voronoi_volume_A3": 7.5, "Bader_charge_e": -1.17}, "over_the_lowest_form_eV": {"r²SCAN+rVV10": 0.0}}, {"form": "B", "O": {"neighbours_A": {"Cu": [1.84, 1.84, 1.84, 1.85]}, "next_atom_beyond_those_A": 2.97, "Voronoi_volume_A3": 9.0, "Bader_charge_e": -1.08}, "over_the_lowest_form_eV": {"r²SCAN+rVV10": 0.49}}], "lowest_form_over_the_lowest_state_of_O_here_eV": {"r²SCAN+rVV10": 0.0, "rev-vdW-DF2": 0.0, "RPBE+D4": 0.0}, "main_hops": [{"hop": 1, "between_forms": ["A", "B"], "atoms_that_move_A": [["O", 1.54]], "O_at_the_top": {"neighbours_A": {"Cu": [1.84, 1.84, 1.84, 2.09]}, "next_atom_beyond_those_A": 2.48, "Voronoi_volume_A3": 8.5, "Bader_charge_e": -1.1}, "top_over_its_two_ends_eV": {"r²SCAN+rVV10": [0.63, 0.14]}, "top_over_the_lowest_form_eV": {"r²SCAN+rVV10": 0.63}}], "lowest_route_in_any_direction": {"hops_in_a_repeat": 2, "repeat_A": 2.52, "highest_hop": 1, "migration_barrier_eV": {"r²SCAN+rVV10": 0.63, "rev-vdW-DF2": 0.51, "RPBE+D4": 0.58}}}], "at_the_interface": [{"defect": "O on a site", "searched": {"PET-MAD": {"starts": 12, "forms": 3}, "r²SCAN+rVV10": {"forms": 1}}, "forms": [{"form": "A", "O": {"height_A": -1.4, "neighbours_A": {"Cu": [1.86, 2.0, 2.16, 2.16]}, "next_atom_beyond_those_A": 2.91, "Voronoi_volume_A3": 13.0, "from_the_nearest_Cu_site_A": 0.92, "Bader_charge_e": -1.06}, "over_the_lowest_form_eV": {"r²SCAN+rVV10": 0.0}}], "lowest_form_over_the_lowest_state_of_O_here_eV": {"r²SCAN+rVV10": 1.17, "rev-vdW-DF2": 1.11, "RPBE+D4": 1.29}}, {"defect": "O as an interstitial", "searched": {"PET-MAD": {"starts": 63, "forms": 7, "paths": 25}, "r²SCAN+rVV10": {"forms": 2, "paths": 2, "further_tops_looked_at": 2}}, "forms": [{"form": "A", "O": {"height_A": -0.34, "neighbours_A": {"B": [1.55], "Cu": [1.93, 1.93, 1.93]}, "next_atom_beyond_those_A": 2.43, "Voronoi_volume_A3": 9.6, "Bader_charge_e": -1.28}, "over_the_lowest_form_eV": {"r²SCAN+rVV10": 0.0}}, {"form": "B", "O": {"height_A": -0.58, "neighbours_A": {"Cu": [1.86, 1.86, 1.86]}, "next_atom_beyond_those_A": 2.71, "Voronoi_volume_A3": 11.0, "Bader_charge_e": -1.05}, "over_the_lowest_form_eV": {"r²SCAN+rVV10": 0.36}}], "lowest_form_over_the_lowest_state_of_O_here_eV": {"r²SCAN+rVV10": 0.0, "rev-vdW-DF2": 0.0, "RPBE+D4": 0.0}, "main_hops": [{"hop": 1, "between_forms": ["A", "B"], "atoms_that_move_A": [["O", 1.47]], "O_at_the_top": {"height_A": -0.45, "neighbours_A": {"Cu": [1.86, 1.86, 2.05], "B": [2.0]}, "next_atom_beyond_those_A": 2.52, "Voronoi_volume_A3": 10.2, "Bader_charge_e": -1.1}, "top_over_its_two_ends_eV": {"r²SCAN+rVV10": [0.61, 0.24]}, "top_over_the_lowest_form_eV": {"r²SCAN+rVV10": 0.61}}], "lowest_route_along_[-101]": {"hops_in_a_repeat": 2, "repeat_A": {"[-101]": 1.26, "[1-21]": 2.18}, "highest_hop": 1, "migration_barrier_eV": {"r²SCAN+rVV10": 0.61, "rev-vdW-DF2": 0.6, "RPBE+D4": 0.65}}, "lowest_route_along_[1-21]": {"hops_in_a_repeat": 2, "repeat_A": {"[-101]": 1.26, "[1-21]": 2.18}, "highest_hop": 1, "migration_barrier_eV": {"r²SCAN+rVV10": 0.61, "rev-vdW-DF2": 0.6, "RPBE+D4": 0.65}}}], "result": {"in the perfect crystal": {"carried_in_r²SCAN+rVV10_by": "O as an interstitial", "activation_energy_eV": {"r²SCAN+rVV10": 0.63, "rev-vdW-DF2": 0.51, "RPBE+D4": 0.58}}, "along [-101]": {"carried_in_r²SCAN+rVV10_by": "O as an interstitial", "activation_energy_eV": {"r²SCAN+rVV10": 0.61, "rev-vdW-DF2": 0.6, "RPBE+D4": 0.65}}, "along [1-21]": {"carried_in_r²SCAN+rVV10_by": "O as an interstitial", "activation_energy_eV": {"r²SCAN+rVV10": 0.61, "rev-vdW-DF2": 0.6, "RPBE+D4": 0.65}}, "segregation_energy_eV_negative_if_bound": {"r²SCAN+rVV10": -2.0, "rev-vdW-DF2": -1.84, "RPBE+D4": -2.43}, "easiest_top_over_the_lowest_state_in_the_perfect_crystal_eV": {"r²SCAN+rVV10": -1.4, "rev-vdW-DF2": -1.24, "RPBE+D4": -1.78}, "easiest_direction_less_the_perfect_crystal_eV": {"r²SCAN+rVV10": -0.02, "rev-vdW-DF2": 0.09, "RPBE+D4": 0.07}, "agreement": "In rev-vdW-DF2 and RPBE+D4 the activation energy is higher along the interface. In r²SCAN+rVV10 the difference is within 0.05 eV of zero. They span 0.11 eV, or 122% of the largest.", "with_the_segregation_energy_counted": {"about": "That difference plus the segregation energy is the change in the activation energy of the flux of O, while it's dilute and in equilibrium with the perfect crystal. A strongly bound one soon fills its sites, and then gains less.", "easiest_direction_less_the_perfect_crystal_eV": {"r²SCAN+rVV10": -2.03, "rev-vdW-DF2": -1.75, "RPBE+D4": -2.36}, "agreement": "The methods agree on the sign. In r²SCAN+rVV10, rev-vdW-DF2 and RPBE+D4 that flux has a lower activation energy along the interface. They span 0.61 eV, or 26% of the largest."}, "log10_rates": {"about": "The common logarithm of (kT/h) exp(−E/kT), per second, with that activation energy as E. The prefactor is assumed, and entropies and correlation are left out, so it may be off by a few powers of ten.", "at_100_C": {"easiest direction": {"r²SCAN+rVV10": 4.7, "rev-vdW-DF2": 4.8, "RPBE+D4": 4.1, "spread": 0.7}, "perfect crystal": {"r²SCAN+rVV10": 4.4, "rev-vdW-DF2": 6.0, "RPBE+D4": 5.1, "spread": 1.6}}, "at_400_C": {"easiest direction": {"r²SCAN+rVV10": 8.6, "rev-vdW-DF2": 8.7, "RPBE+D4": 8.3, "spread": 0.4}, "perfect crystal": {"r²SCAN+rVV10": 8.4, "rev-vdW-DF2": 9.3, "RPBE+D4": 8.8, "spread": 0.9}}}}, "structures": {"of": "O as an interstitial, at the interface, relaxed in r²SCAN+rVV10", "cell_A": [[7.5523, 4.3603, 0.0], [-7.5523, 4.3603, 0.0], [-1.2587, 0.7267, 21.7757]], "interface_at_z_A": 10.89, "symbols": "Cu B N Cu B N Cu B N Cu B N Cu B N Cu B N Cu B N Cu B N Cu B N Cu B N Cu B N Cu B N Cu Cu Cu Cu Cu B N Cu Cu Cu Cu Cu Cu B N Cu Cu Cu Cu Cu Cu B N Cu Cu Cu Cu Cu Cu B N Cu Cu Cu Cu Cu Cu B N Cu Cu Cu Cu Cu Cu B N Cu Cu Cu Cu Cu Cu B N Cu Cu Cu Cu Cu Cu B N Cu Cu Cu Cu Cu Cu B N Cu Cu Cu Cu Cu Cu B N Cu Cu Cu Cu Cu Cu B N Cu Cu Cu Cu Cu Cu B N Cu O", "lowest_form_A": [[-2.49, 2.89, 18.84], [-5.01, 4.34, 15.72], [-2.49, 2.89, 15.72], [-3.75, 5.07, 18.84], [-6.27, 6.52, 15.72], [-3.75, 5.07, 15.72], [1.28, 0.71, 18.84], [-1.23, 2.16, 15.72], [1.28, 0.71, 15.72], [0.03, 2.89, 18.84], [-2.49, 4.34, 15.72], [0.03, 2.89, 15.72], [-1.23, 5.07, 18.84], [-3.75, 6.52, 15.72], [-1.23, 5.07, 15.72], [2.54, 2.89, 18.84], [0.03, 4.34, 15.72], [2.54, 2.89, 15.72], [1.28, 5.07, 18.84], [-1.23, 6.52, 15.72], [1.28, 5.07, 15.72], [0.03, 7.25, 18.84], [-2.49, 8.7, 15.72], [0.03, 7.25, 15.72], [5.06, 2.89, 18.84], [2.54, 4.34, 15.72], [5.06, 2.89, 15.72], [3.8, 5.07, 18.84], [1.28, 6.52, 15.72], [3.8, 5.07, 15.72], [2.54, 7.25, 18.84], [0.03, 8.7, 15.72], [2.54, 7.25, 15.72], [6.32, 5.07, 18.84], [3.8, 6.52, 15.72], [6.32, 5.07, 15.72], [-5.01, 4.34, 20.87], [-2.5, 2.89, 1.15], [-5.01, 4.34, 3.21], [-3.75, 3.62, 5.27], [-2.5, 2.89, 7.32], [-2.49, 2.89, 12.44], [-5.0, 4.33, 12.48], [-4.95, 4.31, 9.37], [-6.27, 6.52, 20.87], [-3.76, 5.07, 1.15], [-6.27, 6.53, 3.21], [-5.01, 5.8, 5.26], [-3.76, 5.07, 7.33], [-3.76, 5.06, 12.46], [-6.27, 6.55, 12.47], [-6.28, 6.6, 9.37], [-1.23, 2.16, 20.87], [1.28, 0.71, 1.15], [-1.24, 2.17, 3.21], [0.02, 1.44, 5.26], [1.28, 0.71, 7.3], [1.28, 0.71, 12.09], [-1.23, 2.16, 12.42], [-1.27, 2.18, 9.36], [-2.49, 4.34, 20.87], [0.02, 2.89, 1.15], [-2.5, 4.35, 3.21], [-1.24, 3.62, 5.27], [0.02, 2.89, 7.33], [0.04, 2.89, 12.46], [-2.49, 4.34, 12.45], [-2.48, 4.34, 9.36], [-3.75, 6.52, 20.87], [-1.24, 5.07, 1.15], [-3.75, 6.53, 3.21], [-2.5, 5.8, 5.27], [-1.24, 5.08, 7.31], [-1.24, 5.07, 12.45], [-3.76, 6.52, 12.42], [-3.73, 6.54, 9.36], [0.03, 4.34, 20.87], [2.54, 2.89, 1.15], [0.02, 4.34, 3.21], [1.28, 3.62, 5.27], [2.53, 2.89, 7.33], [2.52, 2.89, 12.46], [0.02, 4.35, 12.45], [0.01, 4.36, 9.36], [-1.23, 6.52, 20.87], [1.28, 5.07, 1.15], [-1.24, 6.52, 3.21], [0.02, 5.8, 5.27], [1.28, 5.08, 7.32], [1.28, 5.08, 12.44], [-1.25, 6.52, 12.45], [-1.25, 6.51, 9.36], [-2.49, 8.7, 20.87], [0.02, 7.25, 1.15], [-2.5, 8.71, 3.21], [-1.24, 7.98, 5.27], [0.02, 7.26, 7.33], [0.01, 7.26, 12.46], [-2.5, 8.7, 12.45], [-2.52, 8.7, 9.36], [2.54, 4.34, 20.87], [5.06, 2.89, 1.15], [2.54, 4.34, 3.21], [3.8, 3.62, 5.27], [5.05, 2.89, 7.32], [5.05, 2.89, 12.44], [2.54, 4.35, 12.45], [2.54, 4.36, 9.36], [1.28, 6.52, 20.87], [3.8, 5.07, 1.15], [1.28, 6.52, 3.21], [2.54, 5.8, 5.27], [3.79, 5.07, 7.31], [3.8, 5.07, 12.45], [1.28, 6.53, 12.42], [1.28, 6.5, 9.36], [0.03, 8.7, 20.87], [2.54, 7.25, 1.15], [0.02, 8.7, 3.21], [1.28, 7.98, 5.26], [2.54, 7.26, 7.33], [2.55, 7.26, 12.46], [0.0, 8.69, 12.47], [-0.05, 8.67, 9.37], [3.8, 6.52, 20.87], [6.31, 5.07, 1.15], [3.8, 6.52, 3.21], [5.06, 5.8, 5.27], [6.32, 5.07, 7.33], [6.32, 5.06, 12.46], [3.8, 6.52, 12.45], [3.8, 6.51, 9.36], [1.28, 0.71, 10.55]], "top_of_the_easiest_route_A": [[-2.49, 2.89, 18.84], [-5.01, 4.34, 15.72], [-2.49, 2.89, 15.72], [-3.75, 5.07, 18.84], [-6.27, 6.52, 15.72], [-3.75, 5.07, 15.72], [1.28, 0.71, 18.84], [-1.23, 2.16, 15.72], [1.28, 0.71, 15.72], [0.03, 2.89, 18.84], [-2.49, 4.34, 15.72], [0.03, 2.89, 15.72], [-1.23, 5.07, 18.84], [-3.75, 6.52, 15.72], [-1.23, 5.07, 15.72], [2.54, 2.89, 18.84], [0.03, 4.34, 15.72], [2.54, 2.89, 15.72], [1.28, 5.07, 18.84], [-1.23, 6.52, 15.72], [1.28, 5.07, 15.72], [0.03, 7.25, 18.84], [-2.49, 8.7, 15.72], [0.03, 7.25, 15.72], [5.06, 2.89, 18.84], [2.54, 4.34, 15.72], [5.06, 2.89, 15.72], [3.8, 5.07, 18.84], [1.28, 6.52, 15.72], [3.8, 5.07, 15.72], [2.54, 7.25, 18.84], [0.03, 8.7, 15.72], [2.54, 7.25, 15.72], [6.32, 5.07, 18.84], [3.8, 6.52, 15.72], [6.32, 5.07, 15.72], [-5.01, 4.39, 20.87], [-2.5, 2.99, 1.14], [-5.01, 4.5, 3.19], [-3.76, 3.81, 5.24], [-2.51, 3.14, 7.29], [-2.49, 2.89, 12.48], [-4.99, 4.34, 12.61], [-4.87, 4.68, 9.29], [-6.27, 6.57, 20.87], [-3.75, 5.17, 1.14], [-6.27, 6.68, 3.2], [-5.01, 6.0, 5.24], [-3.74, 5.32, 7.28], [-3.76, 5.07, 12.52], [-6.27, 6.52, 12.28], [-6.27, 6.8, 9.38], [-1.23, 2.21, 20.87], [1.28, 0.81, 1.14], [-1.24, 2.31, 3.2], [0.02, 1.64, 5.24], [1.28, 0.96, 7.28], [1.28, 0.66, 12.3], [-1.23, 2.17, 12.44], [-1.27, 2.47, 9.33], [-2.49, 4.39, 20.87], [0.02, 2.99, 1.14], [-2.49, 4.49, 3.2], [-1.23, 3.81, 5.27], [0.03, 3.13, 7.33], [0.03, 2.89, 12.37], [-2.49, 4.35, 12.5], [-2.45, 4.62, 9.32], [-3.75, 6.57, 20.87], [-1.24, 5.17, 1.14], [-3.75, 6.68, 3.2], [-2.49, 5.99, 5.25], [-1.22, 5.32, 7.29], [-1.23, 5.07, 12.48], [-3.76, 6.53, 12.44], [-3.73, 6.83, 9.33], [0.03, 4.39, 20.87], [2.54, 2.99, 1.14], [0.02, 4.49, 3.21], [1.28, 3.82, 5.28], [2.53, 3.13, 7.33], [2.53, 2.89, 12.37], [0.03, 4.35, 12.43], [0.03, 4.63, 9.37], [-1.23, 6.57, 20.87], [1.28, 5.17, 1.15], [-1.23, 6.67, 3.19], [0.03, 5.99, 5.26], [1.28, 5.35, 7.37], [1.28, 5.08, 12.46], [-1.24, 6.53, 12.52], [-1.25, 6.78, 9.32], [-2.49, 8.75, 20.87], [0.02, 7.35, 1.14], [-2.5, 8.85, 3.2], [-1.23, 8.17, 5.24], [0.03, 7.5, 7.3], [0.02, 7.26, 12.57], [-2.5, 8.71, 12.5], [-2.54, 8.98, 9.32], [2.54, 4.39, 20.87], [5.06, 2.99, 1.14], [2.54, 4.49, 3.21], [3.8, 3.81, 5.27], [5.07, 3.14, 7.29], [5.05, 2.89, 12.48], [2.54, 4.35, 12.43], [2.52, 4.63, 9.37], [1.28, 6.57, 20.87], [3.8, 5.17, 1.14], [1.28, 6.67, 3.2], [2.53, 5.99, 5.26], [3.78, 5.32, 7.29], [3.8, 5.07, 12.48], [1.28, 6.53, 12.55], [1.28, 6.86, 9.48], [0.03, 8.75, 20.87], [2.54, 7.35, 1.14], [0.02, 8.86, 3.19], [1.28, 8.18, 5.24], [2.53, 7.5, 7.3], [2.55, 7.26, 12.57], [0.0, 8.7, 12.61], [-0.13, 9.04, 9.28], [3.8, 6.57, 20.87], [6.31, 5.17, 1.14], [3.79, 6.67, 3.19], [5.05, 5.99, 5.25], [6.3, 5.32, 7.28], [6.32, 5.07, 12.52], [3.8, 6.53, 12.52], [3.81, 6.78, 9.32], [1.28, -0.06, 10.44]]}, "run_times": ["r²SCAN+rVV10 stresses of the perfect crystal, for its lattice, in the DFT code (1 atoms): 5 s on 16 vCPUs (AMD EPYC).", "search for forms and paths on the learned potential PET-MAD, 12 runs (108 to 133 atoms): 2 to 405 s each on 8 vCPUs (AMD EPYC, Intel Xeon).", "search for forms and paths on the learned potential PET-MAD (133 atoms): 965 s on 16 vCPUs (AMD EPYC).", "force constants on the learned potential PET-MAD, from which DFT's optimiser starts, 4 runs (132 to 133 atoms): 39 to 79 s each on 8 vCPUs (AMD EPYC, Intel Xeon).", "r²SCAN+rVV10 relaxations of forms, paths and saddles in the DFT code, 5 runs (132 to 133 atoms): 9 to 51 s each on one H100.", "r²SCAN+rVV10 single point, with a search for lower electronic states, in the DFT code, 8 runs (109 to 133 atoms): 37 to 51 s each on one H100.", "rev-vdW-DF2 stresses of the perfect crystal, for its lattice, in the DFT code (1 atoms): 6 s on 16 vCPUs (AMD EPYC).", "rev-vdW-DF2 single point, with a search for lower electronic states, in the DFT code, 5 runs (108 to 133 atoms): 23 to 33 s each on one H100.", "RPBE+D4 stresses of the perfect crystal, for its lattice, in the DFT code (1 atoms): 6 s on 16 vCPUs (AMD EPYC).", "RPBE+D4 single point, with a search for lower electronic states, in the DFT code, 5 runs (108 to 133 atoms): 21 to 31 s each on one H100.", "r²SCAN+rVV10 relaxations of forms, paths and saddles in the DFT code, 4 runs (108 to 109 atoms): 200 to 408 s each on 8 vCPUs (AMD EPYC, AMD EPYC 9755).", "r²SCAN+rVV10 single point, with a search for lower electronic states, in the DFT code, 2 runs (108 atoms): 484 to 795 s each on 16 vCPUs (AMD EPYC, Intel Xeon 6975P-C).", "rev-vdW-DF2 single point, with a search for lower electronic states, in the DFT code, 3 runs (108 to 109 atoms): 300 to 529 s each on 16 vCPUs (AMD EPYC, Intel Xeon).", "RPBE+D4 single point, with a search for lower electronic states, in the DFT code, 3 runs (108 to 109 atoms): 264 to 493 s each on 16 vCPUs (AMD EPYC, Intel Xeon)."]}